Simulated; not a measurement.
{"film": "amorphous In–Sn–Zn oxide (In:Sn:Zn = 3:1:2)", "defect": "one H in an oxygen vacancy", "series": "Single H atoms in oxygen vacancies in amorphous In–Sn–Zn oxide (In:Sn:Zn = 3:1:2), from site to site", "method": "Plane-wave PAW DFT in our DFT code, at the one k-point (¼, ¼, ¼) and at the film's own fixed lattice. r²SCAN found the structures, with the middle of a smooth cutoff at 330 eV in the searches and then at 540 eV. HSE06, DD-PBE0 and HISS are single points at those structures, at 510 eV. DD-PBE0 has 1/ε∞ = 0.251 of exact exchange, by the film's calculated ε∞, and HISS is a double range-separated hybrid. An even number of electrons was relaxed without spin, and then tested for a lower magnetic state in r²SCAN, but in the hybrids only at saddles with a narrow gap. \"HSE06, relaxed\" is no single point, but has each structure converged again in HSE06. At each charge DFT relaxed starting structures about the site, and for a full shell that stayed there a learned potential proposed more. The lowest form at the site was taken, which needn't be the lowest in the cell. Where hops were searched, it then settled, step by step, into any lower minimum that it reaches with its electrons kept, either over less than 0.2 eV or, if that minimum is no hop away, by a way no higher than its lowest hop. Values are for the settled form unless they say otherwise. Only forms with the H on metal were searched, and a hydroxyl beside trapped electrons may lie lower, as one did by 1.1 eV in r²SCAN in a cell of amorphous SnO₂. Further electrons count as the defect's if a metal within 4.2 Å of the H has a good share of them, so their trap may be a new bond beside it. Some starts at −1 moved metals, an O or the H by 1 to 3 Å to make room for one, and how fast such a form arises is unknown. The learned potential followed up only the first round of those starts, and only where that gave a new or lower form. A hop moves an O or H by over 1.5 Å to another site, or changes what an H is bonded to. It keeps any trapped electrons at every minimum and saddle on its way, and in r²SCAN has a barrier back of at least 0.15 eV. Its barrier is r²SCAN's highest saddle over the start, with no zero-point energy or correction for images. Where it has several, those within 0.1 eV of that one were tested too, and some lower ones, as where its prefactor is large. Its rate adds the waiting time over any of them that lengthens the wait by a quarter or more in some method. An untested one may still be the slowest. A rate is along that one way, and counts no time in any minimum but the start. A hop's end may fall further. A single hop may be undone, so these aren't the activation energies of diffusion. Climbing-image nudged elastic bands (NEBs) ran towards the likeliest neighbouring minima. A saddle was sought at each hump, and any that converged was relaxed down both sides, until saddles, or NEBs with no hump, joined the two ends, or a few rounds had run. The lowest hops found are given, with each sort of end in turn. Rates are from harmonic transition-state theory with quantum modes and no thermal expansion, times Skodje and Truhlar's tunnelling factor for a parabolic barrier. A prefactor is one saddle's rate divided by exp(−barrier/kT), so it includes the zero-point energy, which the barrier leaves out. Every method's rate has r²SCAN's prefactor, in which any other mode within 15 cm⁻¹ of zero counts as 15. The modes are the whole cell's, at the lower cutoff. Structures and charges are r²SCAN's. A metal counts as bonded to O and to H within 2.65 and 2.45 Å for In, 2.6 and 2.35 Å for Sn and 2.5 and 2.25 Å for Zn. A bond to O is broken or made if it passes that by 0.15 Å on both sides. Coordinates are in Å from the O, the vacant site, the H or the middle of two H.", "film's_making": "The film is modelled by 6 cubic and periodic cells of 145 atoms, with no surface and no hydrogen of their own. They're fully oxidised (In at +3, Sn at +4, Zn at +2), so no cation dopes them, and they have no carriers. A learned potential cooled each from a melt, at 30 K/ps from 1,900 to 700 K, at no pressure. Its cations began mixed at random, and cells so small can't show whether they would separate. r²SCAN relaxed the cells to zero pressure, though a cube keeps a shear stress, mostly of 1 to 2 GPa, and aged them: it put a vacancy (neutral, and +2) or a proton at each O, or a hydride beside each metal atom, relaxed, undid that and relaxed again, and kept forms that were over 0.04 eV lower with no O–O or metal–metal bond. A wider search can still find lower ones. A sputtered or ALD film isn't made so, and its structure may differ.", "known_errors": "A random sample of defects was repeated, across some tens of amorphous oxides of In or Sn with various other cations. At the same structures, 55 r²SCAN barriers differed in VASP by 0.04 eV (root mean square; 5% of their mean). Against the RPA at the same structures, 227 barriers differed by 14% of their mean in r²SCAN, 8% in HSE06, 7% in DD-PBE0 and 18% in HISS (root mean squares). On average r²SCAN's were 7% lower, and HISS's 7% higher. The following tests are of the same methods in amorphous In–Ga–Zn oxides, and not in this film. At 34 sites r²SCAN's search was repeated with twice the effort and another seed. Of their 50 lowest barriers, 37 stayed within 0.05 eV. The rest moved by a median of 24%, and three several-fold, mostly as the defect began in another form. At the full cutoff and with opposite finite differences, 12 hops' r²SCAN prefactors moved by 0.08 of a decade (root mean square; 20%), but the harmonic approximation itself wasn't tested. Converged again in cells eight times as large, in r²SCAN at the lower cutoff, 61 barriers moved by 0.10 eV (root mean square; 12% of their mean), and most where the defect rearranges the film widely. Nine more had saddles whose filled level lay over r²SCAN's conduction edge or within 0.3 eV of it, and at least four of those ionised. Even with their electrons kept at the defect, the nine fell by 25% on average (17% in HSE06 at those structures), and two by over 75%.", "lab_check": "Nothing that this method gives for defects in this film has been checked against measurements. Against six measured amorphous oxides with Sn or Mg, HSE06's gaps were on average 31% too narrow, and HISS's and DD-PBE0's 12 and 15% off (root mean squares). What follows is of the same method in oxides of In, Ga and Zn alone. We found no measured barrier or rate that is known to be this defect's, so these values are unchecked. Models of films' anneals and transistors' drift that were built on like calculations have missed their tests against measurements.", "cell": {"atoms": "In30 Sn10 Zn20 O85", "side_Å": 12.31, "film's_density_g/cm³": 6.55}, "site": "cell 6, site 136 (In3Zn), an O that was chosen at random, apart from its cell's others", "charges": [{"charge": "+1", "start": {"vacant_O_site_in_the_perfect_film": {"its_metals_(and_how_many_O_each_has)": "Zn at 2.00 Å (5 O), In at 2.15 Å (6 O), In at 2.16 Å (7 O), In at 2.24 Å (6 O)", "Bader_charge_e": -1.27, "electron's_potential_energy_over_the_mean_at_O_eV": 0.11}, "hydrogen_is": "H on metal", "hydrogen": [{"nearest_O_Å": 2.621, "its_metals": "In at 1.96 Å (5 O), In at 2.12 Å (6 O)", "Bader_charge_e": -0.48}]}, "search": "36 relaxations at neighbouring places, 14 NEBs and 16 saddles", "ionising": "It can give electrons to the conduction band, as it becomes a hydroxyl. In r²SCAN the lowest such way found has its top 1.28 eV over the start. That is only an upper bound, and has no rate, since the band lies well over its true edge at this k-point.", "hops": [{"hop": "from H on metal to a hydroxyl", "saddles_on_the_way": 1, "H_moves_Å": [3.04], "film's_change": {"furthest_move": "In by 0.65 Å", "move_over_0.5_Å": "3 In and 1 O", "bonds_broken": "3 In–O", "bonds_made": "2 In–O"}, "saddle": {"its_unstable_mode_moves_most": "H", "hydrogen": [{"nearest_O_Å": 1.524, "its_metals": "In at 1.78 Å (4 O)", "Bader_charge_e": -0.05}], "atoms_within_3.5_Å_of_the_moving_H_xyz": "H 0.00 0.00 0.00; O -0.78 0.61 1.16; In 1.46 0.59 -0.84; In -1.62 -1.13 -1.80; O -0.96 0.69 -2.42; O 1.27 -1.48 1.93; Sn -0.48 -0.59 2.71; Zn 0.30 -2.99 1.04; O 1.25 2.79 -0.98; O 2.88 1.24 0.76; O -1.22 -2.91 -0.71; O -3.18 -0.75 -0.34; O -1.40 -2.30 1.96; In -1.73 2.25 1.95", "imaginary_wavenumber_cm⁻¹": 996}, "end": {"hydrogen_is": "a hydroxyl", "hydrogen": [{"nearest_O_Å": 1.02, "next_O_Å": 1.67, "between_those_O_Å": 2.69, "nearest_O's_metals": "Sn at 2.09 Å (6 O), In at 2.17 Å (5 O)", "Bader_charge_e": 0.63}], "trapped_electrons": {"of_the_highest_filled_level": "In with 5 O has 23% (and gains 0.63 e)"}}, "end_over_the_start_eV": {"r²SCAN": -0.28, "HSE06": -0.2, "DD-PBE0": -0.15, "HISS": 0.25, "HSE06, relaxed": -0.23}, "barrier_eV": {"r²SCAN": 1.17, "HSE06": 1.17, "DD-PBE0": 1.18, "HISS": 1.3, "HSE06, relaxed": 1.18}, "barrier's_range_across_methods": {"eV": 0.13, "percent_of_their_mean": 11}, "repeats": [{"method": "Exact exchange with RPA correlation in our DFT code, on r²SCAN's orbitals, with a screening cutoff of 200 eV and at the same k-point and structures. The program warns of so coarse a mesh, but in one InGaZnO₄ cell a 2×2×2 one moved a level and two barriers by under 0.01 eV (about 1% of a barrier).", "barrier_eV": 1.26}], "zero-point_change_eV": -0.03, "rates": {"100 °C": {"prefactor_THz": 23.0, "log10_of_the_rate_per_second": {"r²SCAN": -2.5, "HSE06": -2.5, "DD-PBE0": -2.6, "HISS": -4.2, "HSE06, relaxed": -2.6}, "range_in_decades": 1.8, "H's_rate_over_D's": 2.1}, "250 °C": {"prefactor_THz": 15.0, "log10_of_the_rate_per_second": {"r²SCAN": 1.9, "HSE06": 1.9, "DD-PBE0": 1.8, "HISS": 0.6, "HSE06, relaxed": 1.8}, "range_in_decades": 1.3, "H's_rate_over_D's": 1.7}, "400 °C": {"prefactor_THz": 13.0, "log10_of_the_rate_per_second": {"r²SCAN": 4.3, "HSE06": 4.3, "DD-PBE0": 4.3, "HISS": 3.4, "HSE06, relaxed": 4.2}, "range_in_decades": 1.0, "H's_rate_over_D's": 1.5}}, "notes": ["At the end, in r²SCAN, the highest filled level lies over the conduction edge or within 0.3 eV of it, so in a larger cell the band may take its electrons."]}, {"hop": "from H on metal to a hydroxyl", "saddles_on_the_way": 2, "H_moves_Å": [2.93], "film's_change": {"furthest_move": "O by 1.42 Å", "move_over_0.5_Å": "3 O and 3 In", "bonds_broken": "5 In–O and 2 Zn–O", "bonds_made": "3 In–O and 1 Zn–O"}, "saddle": {"its_unstable_mode_moves_most": "H", "hydrogen": [{"nearest_O_Å": 1.372, "next_O_Å": 2.65, "between_those_O_Å": 2.74, "nearest_O's_metals": "Sn at 2.03 Å (5 O), In at 2.06 Å (5 O), In at 2.27 Å (6 O)", "its_metals": "In at 1.82 Å (3 O)", "Bader_charge_e": 0.05}], "atoms_within_3.5_Å_of_the_moving_H_xyz": "H 0.00 0.00 0.00; O -1.05 0.12 -0.88; In 1.16 0.30 1.36; In -1.69 -1.76 -0.34; In 0.51 -0.08 -2.51; O 0.42 -2.08 -1.59; O -0.56 0.33 2.75; O 1.34 2.43 0.74; Sn -1.89 1.84 -1.52; O -0.09 1.95 -2.43; O 2.52 0.71 -1.86", "imaginary_wavenumber_cm⁻¹": 945}, "end": {"hydrogen_is": "a hydroxyl", "hydrogen": [{"nearest_O_Å": 0.977, "next_O_Å": 2.09, "between_those_O_Å": 3.06, "nearest_O's_metals": "Sn at 2.03 Å (5 O), In at 2.15 Å (5 O)", "Bader_charge_e": 0.59}], "trapped_electrons": {"of_the_highest_filled_level": "In with 5 O has 27% (and gains 0.82 e)"}}, "end_over_the_start_eV": {"r²SCAN": 0.51, "HSE06": 0.51, "DD-PBE0": 0.53, "HISS": 0.84, "HSE06, relaxed": 0.52}, "barrier_eV": {"r²SCAN": 1.21, "HSE06": 1.22, "DD-PBE0": 1.24, "HISS": 1.4, "HSE06, relaxed": 1.23}, "barrier's_range_across_methods": {"eV": 0.19, "percent_of_their_mean": 15}, "zero-point_change_eV": -0.04, "rates": {"100 °C": {"prefactor_THz": 24.0, "log10_of_the_rate_per_second": {"r²SCAN": -3.0, "HSE06": -3.1, "DD-PBE0": -3.3, "HISS": -5.6, "HSE06, relaxed": -3.3}, "range_in_decades": 2.6, "H's_rate_over_D's": 2.0}, "250 °C": {"prefactor_THz": 16.0, "log10_of_the_rate_per_second": {"r²SCAN": 1.5, "HSE06": 1.4, "DD-PBE0": 1.3, "HISS": -0.3, "HSE06, relaxed": 1.3}, "range_in_decades": 1.8, "H's_rate_over_D's": 1.6}, "400 °C": {"prefactor_THz": 13.0, "log10_of_the_rate_per_second": {"r²SCAN": 4.0, "HSE06": 4.0, "DD-PBE0": 3.9, "HISS": 2.6, "HSE06, relaxed": 3.9}, "range_in_decades": 1.4, "H's_rate_over_D's": 1.5}}}, {"hop": "from H on metal to a hydroxyl", "saddles_on_the_way": 2, "H_moves_Å": [1.44], "film's_change": {"furthest_move": "O by 1.41 Å", "move_over_0.5_Å": "5 O, 3 In and 1 Zn", "bonds_broken": "4 In–O and 1 Zn–O", "bonds_made": "3 In–O and 1 Zn–O"}, "saddle": {"its_unstable_mode_moves_most": "H", "hydrogen": [{"nearest_O_Å": 1.29, "next_O_Å": 2.41, "between_those_O_Å": 2.75, "nearest_O's_metals": "In at 2.22 Å (5 O), In at 2.29 Å (6 O), Sn at 2.31 Å (5 O), In at 2.57 Å (5 O)", "Bader_charge_e": 0.12}], "atoms_within_3.5_Å_of_the_moving_H_xyz": "H 0.00 0.00 0.00; O -0.11 -0.64 -1.11; In 0.27 1.44 1.36; O -1.73 1.53 -0.69; In -2.42 -0.27 -0.06; In 1.86 -1.52 -0.58; In -0.20 1.32 -2.30; O 2.79 0.13 0.59; O -1.96 -2.04 1.02; O 1.86 2.11 -1.81", "imaginary_wavenumber_cm⁻¹": 1262}, "end": {"hydrogen_is": "a hydroxyl", "hydrogen": [{"nearest_O_Å": 0.987, "next_O_Å": 2.54, "between_those_O_Å": 2.9, "nearest_O's_metals": "Sn at 2.27 Å (5 O), In at 2.29 Å (5 O), In at 2.33 Å (6 O)", "Bader_charge_e": 0.5}], "trapped_electrons": {"of_the_highest_filled_level": "In with 3 O has 25% (and gains 0.79 e)"}}, "end_over_the_start_eV": {"r²SCAN": 0.98, "HSE06": 0.96, "DD-PBE0": 0.98, "HISS": 1.25, "HSE06, relaxed": 0.95}, "barrier_eV": {"r²SCAN": 1.27, "HSE06": 1.3, "DD-PBE0": 1.31, "HISS": 1.52, "HSE06, relaxed": 1.31}, "barrier's_range_across_methods": {"eV": 0.26, "percent_of_their_mean": 19}, "zero-point_change_eV": -0.07, "rates": {"100 °C": {"prefactor_THz": 160.0, "log10_of_the_rate_per_second": {"r²SCAN": -2.9, "HSE06": -3.3, "DD-PBE0": -3.5, "HISS": -6.4, "HSE06, relaxed": -3.5}, "range_in_decades": 3.5, "H's_rate_over_D's": 2.8}, "250 °C": {"prefactor_THz": 65.0, "log10_of_the_rate_per_second": {"r²SCAN": 1.6, "HSE06": 1.3, "DD-PBE0": 1.2, "HISS": -0.9, "HSE06, relaxed": 1.2}, "range_in_decades": 2.5, "H's_rate_over_D's": 1.9}, "400 °C": {"prefactor_THz": 47.0, "log10_of_the_rate_per_second": {"r²SCAN": 4.2, "HSE06": 4.0, "DD-PBE0": 3.9, "HISS": 2.3, "HSE06, relaxed": 3.9}, "range_in_decades": 1.9, "H's_rate_over_D's": 1.7}}}]}], "note_on_the_runs": "A run of rough relaxations has up to four, with the time of all and the steps of the longest.", "run_times": ["rough r²SCAN relaxations of a search, in our DFT code, 9 runs (145 atoms): 389 to 1,670 s each on 4 vCPUs (AMD EPYC, Intel Xeon).", "rough r²SCAN bands, with their saddles and descents, in our DFT code, 14 runs (145 atoms): 196 to 2,872 s each on 4 vCPUs (AMD EPYC, Intel Xeon).", "r²SCAN saddle search and single point, in our DFT code, 4 runs (145 atoms): 236 to 561 s each on 8 vCPUs (AMD EPYC, Intel Xeon).", "single points in HSE06, DD-PBE0, HISS, with the search for lower states, in our DFT code, 6 runs (145 atoms): 40 to 48 s each on one H100.", "HSE06 saddle search and single point, in our DFT code, 3 runs (145 atoms): 28 to 30 s each on one H100.", "r²SCAN relaxation and single point, in our DFT code, 3 runs (145 atoms): 239 to 475 s each on 8 vCPUs (AMD EPYC, Intel Xeon).", "HSE06 relaxation and single point, in our DFT code, 3 runs (145 atoms): 24 to 43 s each on one H100.", "the whole cell's rough r²SCAN force constants, by finite differences, in our DFT code, 4 runs (145 atoms): 137 to 169 s each on one H100.", "single point with r²SCAN, then the RPA, in our DFT code, 2 runs (145 atoms): 70 to 77 s each on one H100."]}